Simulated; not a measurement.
{"formula": "SrLa2IrO6", "space_group": "P2_1/c", "property": "infrared spectrum", "method": {"name": "PBEsol+U (U = 2.5 eV on Ir), from the harmonic vibrations at Γ and the Born charges", "program": "dft", "known_error": "In our tests of r²SCAN on 200 measured infrared and Raman lines of 41 crystals, half of the frequencies were within 1.6% and nine in ten within 7%, soft ones worst, but no intensity was compared with a measurement; none of those tests was in PBEsol+U."}, "notes": ["By symmetry, the optical modes are 12Ag + 12Bg, seen in Raman spectra alone; and 17Au + 16Bu, seen in infrared spectra alone.", "The lines are at their harmonic, transverse frequencies. Stability away from Γ wasn't calculated. Only some are described one by one, mostly the strongest. Intensities are areas, averaged over directions and for a mole of the formula as it's written. A relative one has the largest as 100, and is null where symmetry forbids the line. Brackets give the direction of the field that is absorbed. Only the main shares of the kinetic energy are given. A line with no motion named may still stretch bonds.", "The remaining notes are on the crystal's structure and ground state.", "The ground state's band edges weren't searched for again with spin–orbit coupling, so its gap with that may be too wide. The ground state's two gaps alone don't show whether spin–orbit coupling has inverted the bands.", "With spin–orbit coupling a gap in r²SCAN is usually too narrow, unless the bands are inverted, so it needn't be nearer the real one than the gap without.", "The magnetic orders were compared without spin–orbit coupling, which is strong on Ir, and can change which is lowest.", "r²SCAN can choose the wrong magnetic order, or give one to a crystal that really has none."], "caution": "Some of these results are doubtful; see the notes after them.", "structure": {"cell": {"a": 5.729, "b": 6.089, "c": 10.167, "beta": 124.55}, "sites": [["La", "4e", 0.2287, 0.0588, 0.7445], ["Sr", "2a", 0, 0, 0], ["Ir", "2d", 0.5, 0, 0.5], ["O", "4e", 0.1578, 0.1685, 0.4494], ["O", "4e", 0.2657, 0.7223, 0.4259], ["O", "4e", 0.4007, 0.0655, 0.2737]], "relaxed_in": "r²SCAN", "starting_structure": "a guess, made by putting other elements into a known structure and scaling its cell"}, "values": {"infrared_active_lines": 33, "strongest_line_cm-1": 353, "its_intensity_km_per_mol": 1111, "total_intensity_km_per_mol": 8615, "highest_polar_longitudinal_frequency_cm-1": 631, "lines": [{"frequency_cm-1": 63, "symmetry": "Au (∥ b)", "relative_intensity": 0, "raman_active": false, "kinetic_energy": "La 59%, Ir 20%"}, {"frequency_cm-1": 273, "symmetry": "Bu (⊥ b)", "relative_intensity": 33, "raman_active": false, "kinetic_energy": "O 81%, Ir 18%", "motion": "bends IrO₆ groups"}, {"frequency_cm-1": 334, "symmetry": "Bu (⊥ b)", "relative_intensity": 47, "raman_active": false, "kinetic_energy": "O 90%", "motion": "bends IrO₆ groups"}, {"frequency_cm-1": 353, "symmetry": "Bu (⊥ b)", "relative_intensity": 100, "raman_active": false, "kinetic_energy": "O 90%", "motion": "bends IrO₆ groups"}, {"frequency_cm-1": 369, "symmetry": "Au (∥ b)", "relative_intensity": 33, "raman_active": false, "kinetic_energy": "O 95%", "motion": "bends IrO₆ groups"}, {"frequency_cm-1": 473, "symmetry": "Au (∥ b)", "relative_intensity": 77, "raman_active": false, "kinetic_energy": "O 89%", "motion": "stretches Ir–O antisymmetrically"}, {"frequency_cm-1": 474, "symmetry": "Bu (⊥ b)", "relative_intensity": 99, "raman_active": false, "kinetic_energy": "O 88%", "motion": "stretches Ir–O antisymmetrically"}, {"frequency_cm-1": 523, "symmetry": "Au (∥ b)", "relative_intensity": 64, "raman_active": false, "kinetic_energy": "O 89%", "motion": "stretches Ir–O antisymmetrically"}, {"frequency_cm-1": 538, "symmetry": "Bu (⊥ b)", "relative_intensity": 92, "raman_active": false, "kinetic_energy": "O 90%", "motion": "stretches Ir–O antisymmetrically"}, {"frequency_cm-1": 643, "symmetry": "Bg", "relative_intensity": null, "raman_active": true, "kinetic_energy": "O 100%", "motion": "stretches Ir–O"}], "all_absorbing_lines_cm-1": [63, 77, 80, 97, 108, 115, 119, 137, 148, 161, 166, 182, 198, 209, 226, 243, 265, 268, 273, 287, 319, 321, 334, 353, 369, 395, 448, 473, 474, 493, 523, 538, 543], "their_relative_intensities": [1, 4, 10, 3, 13, 19, 5, 24, 13, 7, 14, 20, 12, 0, 4, 5, 1, 2, 33, 26, 23, 0, 47, 100, 33, 6, 2, 77, 99, 11, 64, 92, 7]}, "ground_state": {"method": "r²SCAN", "program": "dft", "energy_above_hull_meV_per_atom": 75, "magnetic_order": "antiferromagnetic"}, "notes_on_the_results": {"notes": ["Perturbation theory here doesn't take r²SCAN with spin, so the crystal was relaxed again in PBEsol+U, with a U of 2.5 eV on Ir. These results are for that crystal, and the structure that is given is the one from which it began. The new cell is 1.8% smaller, and its gap on the k-mesh is 0.65 eV.", "The second strongest line, at 474 cm⁻¹, is 99% as strong as the strongest, so a small error could make them change places.", "The Born charges, as means over directions and each element's atoms, are 4.28 for La, 2.88 for Sr, 3.35 for Ir and −2.47 for O.", "Spin–orbit coupling may invert the bands, and these values, which leave it out, could then be far off.", "The remaining notes are on the crystal's structure and ground state.", "Without a U, the gap in r²SCAN of a compound with moments on an open d shell can be several times too narrow.", "Spin–orbit coupling takes the ground state's largest spin moment from 0.49 to 0.26 μB."]}, "run_times": {"this_property": ["PBEsol+U single point, 2 runs (40 atoms, 16 k-points, spin-polarised): 2.4 to 3.4 min each on 4 vCPUs (Intel Xeon).", "PBEsol+U single point, 2 runs (40 atoms, spin-polarised): 1.9 min (72 k-points) and 2.6 min (96 k-points) on 16 vCPUs (AMD EPYC).", "PBEsol+U search for the lowest filling of the orbitals (40 atoms, 9 k-points, spin-polarised, light settings): 7.7 min on 4 vCPUs (Intel Xeon).", "PBEsol+U relaxation (40 atoms, 32 k-points, spin-polarised, 9 steps): 11 min on 16 vCPUs (AMD EPYC).", "PBEsol+U single point with band energies, 2 runs (40 atoms, 72 k-points, spin-polarised): 2.1 min (bands at 20 k-points) and 7.0 min (bands at 101 k-points) on 16 vCPUs (AMD EPYC).", "PBEsol+U DFPT Γ-point phonons, permittivity and Born charges with their ground state (40 atoms, 72 k-points, 288-point k-mesh for the field's response in a reduced basis, spin-polarised): 2.1 h on 32 vCPUs (AMD EPYC).", "Together these used 76 vCPU-hours."]}}